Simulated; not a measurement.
{"material": "amorphous Ge₃₁As₉Se₆₀", "family": "chalcogenide glasses", "design": {"Ge": 31, "As": 9, "Sb": 0, "Si": 0, "Ga": 0, "chalcogens": {"Se": 100}}, "nominal_atomic_percent": {"Ge": 31, "As": 9, "Se": 60.0}, "method": "One small cell of this glass, which a learned potential quenched from the melt. r²SCAN-D3 in the DFT code relaxed the atoms without spin, in a cell whose volume the potential had set, and HSE06 was run on the result. A gap lies between a cell's highest filled and lowest empty levels at Γ. The gap without tail states leaves about four orbitals per hundred atoms out of each band. The formation energy is from the elements' crystals, with no correction. The quench is many orders of magnitude faster than any real melt's, and the glass has no hydrogen or pores, so a deposited film may be denser or lighter. This composition may crystallise or unmix when it is really melted. In tests r²SCAN-D3 lowered the potential's resting cells by 20 to 75 meV/atom, so the potential's structures are approximate.", "check_against_measurements": "None of these values has been checked against measurements.", "atoms_in_the_cell": {"As": 8, "Ge": 25, "Se": 49}, "shows_crystalline_order": false, "formation_energy_ev_per_atom": -0.153, "r2scan_gap_ev": 1.008, "r2scan_gap_without_tail_states_ev": 1.501, "hse06_gap_ev": 1.473, "hse06_gap_without_tail_states_ev": 2.007, "relaxation": {"converged": true, "steps": 16, "energy_change_ev": -1.49, "largest_force_left_ev_per_angstrom": 0.036}, "structure_from_the_learned_potential": {"cubic_cell_side_angstrom": 13.554, "positions_angstrom": {"As": [[10.548, 1.779, 1.529], [3.229, 8.671, 10.209], [3.716, 4.543, 3.08], [4.83, 13.163, 3.953], [10.205, 10.16, 10.15], [3.562, 10.281, 12.129], [1.916, 13.491, 12.971], [5.363, 11.865, 11.272]], "Ge": [[0.469, 8.694, 7.78], [8.142, 9.502, 1.542], [13.524, 2.769, 13.217], [9.363, 6.273, 9.452], [5.602, 6.109, 10.564], [5.773, 0.93, 8.641], [4.173, 0.368, 12.054], [2.507, 6.666, 2.604], [6.376, 7.395, 7.823], [1.975, 0.939, 4.704], [10.591, 9.052, 1.304], [1.009, 6.062, 0.665], [9.877, 12.015, 6.974], [1.878, 3.219, 7.719], [0.16, 11.88, 6.562], [11.33, 5.621, 0.421], [12.346, 1.488, 6.597], [6.253, 2.552, 11.518], [8.299, 12.878, 3.577], [12.874, 5.447, 7.958], [3.176, 6.742, 6.054], [9.161, 6.508, 3.162], [9.706, 5.485, 6.405], [5.798, 7.34, 1.772], [10.654, 12.006, 12.851]], "Se": [[10.99, 8.014, 3.446], [1.163, 3.103, 5.289], [2.006, 3.916, 0.078], [8.583, 11.339, 8.864], [1.805, 5.857, 7.975], [7.037, 4.767, 11.913], [1.997, 10.476, 7.035], [4.806, 12.157, 9.008], [7.309, 8.105, 3.556], [12.936, 1.41, 1.54], [8.419, 11.197, 5.238], [11.793, 11.133, 1.197], [11.578, 7.801, 13.034], [6.745, 1.067, 4.134], [6.572, 8.268, 10.062], [4.7, 8.55, 6.584], [9.745, 0.66, 13.071], [11.801, 6.82, 9.546], [11.994, 5.771, 5.797], [8.732, 7.63, 7.067], [8.72, 4.574, 4.496], [0.828, 8.737, 10.246], [0.218, 12.88, 4.381], [1.657, 11.565, 11.555], [13.004, 3.171, 8.627], [0.143, 0.049, 8.131], [11.776, 10.504, 6.794], [5.635, 1.498, 13.554], [10.037, 0.779, 7.383], [3.259, 0.974, 2.694], [7.443, 11.808, 1.603], [3.704, 0.058, 6.073], [0.551, 1.243, 11.484], [9.464, 4.099, 8.276], [9.04, 5.467, 1.039], [10.467, 0.258, 3.408], [8.893, 10.549, 12.17], [7.692, 1.215, 10.237], [6.816, 8.34, 13.461], [12.824, 5.223, 2.188], [1.388, 7.303, 4.598], [3.83, 8.56, 2.143], [11.734, 4.024, 12.262], [4.134, 2.18, 10.325], [4.666, 5.082, 5.225], [5.596, 5.203, 8.36], [11.835, 11.823, 10.775], [3.51, 6.663, 11.566], [5.64, 4.978, 1.67]]}}, "structure_relaxed_by_dft": {"cubic_cell_side_angstrom": 13.554, "positions_angstrom": {"As": [[10.596, 1.956, 1.573], [3.326, 8.949, 10.557], [3.724, 4.473, 3.124], [4.992, 12.769, 4.004], [10.197, 10.259, 10.248], [3.595, 10.617, 12.44], [1.797, 0.148, 13.011], [5.339, 12.104, 11.383]], "Ge": [[0.438, 8.691, 8.32], [8.187, 9.62, 1.216], [13.543, 2.884, 13.194], [9.436, 6.02, 9.43], [5.684, 6.241, 10.652], [5.766, 1.019, 8.618], [4.124, 0.561, 12.16], [2.437, 6.558, 2.624], [6.4, 7.272, 7.791], [2.002, 0.328, 4.424], [10.66, 9.21, 1.219], [1.051, 6.181, 0.537], [9.879, 11.96, 6.975], [1.768, 2.092, 7.338], [0.266, 11.632, 6.571], [11.398, 5.795, 0.361], [12.048, 1.596, 6.485], [6.304, 2.602, 11.557], [8.393, 12.915, 3.531], [13.027, 5.429, 7.832], [3.125, 6.623, 6.102], [9.233, 6.696, 3.01], [9.769, 5.349, 6.338], [5.681, 7.473, 1.741], [10.534, 12.253, 12.846]], "Se": [[10.994, 8.25, 3.393], [1.107, 2.434, 4.921], [2.042, 3.928, 0.055], [8.499, 11.03, 8.684], [1.795, 6.305, 8.165], [7.109, 4.831, 11.932], [2.056, 10.33, 7.342], [4.734, 12.363, 9.109], [7.408, 8.279, 3.307], [12.931, 1.439, 1.471], [8.649, 11.15, 5.062], [11.667, 11.352, 1.204], [11.671, 8.006, 13.0], [6.695, 0.916, 4.082], [6.706, 8.282, 9.938], [4.776, 8.4, 6.478], [9.636, 0.852, 13.23], [11.848, 6.568, 9.516], [12.034, 5.749, 5.698], [8.8, 7.452, 7.156], [8.828, 4.75, 4.272], [0.97, 8.733, 10.734], [0.335, 12.174, 4.265], [1.49, 11.628, 11.856], [13.149, 3.117, 8.392], [0.13, 0.097, 7.864], [11.779, 10.462, 7.093], [5.585, 1.77, 0.108], [9.877, 0.658, 7.463], [3.393, 0.265, 2.5], [7.398, 11.861, 1.59], [3.698, 13.322, 5.996], [0.483, 1.367, 11.419], [9.345, 3.895, 8.075], [9.063, 5.733, 0.88], [10.463, 0.487, 3.504], [8.75, 10.84, 12.163], [7.701, 1.274, 10.27], [6.57, 8.56, 13.376], [12.819, 5.342, 2.12], [1.357, 7.16, 4.659], [3.785, 8.552, 2.473], [11.772, 4.164, 12.227], [4.2, 2.287, 10.381], [4.348, 4.705, 5.439], [5.529, 5.188, 8.494], [11.632, 12.162, 10.743], [3.74, 6.875, 11.824], [5.543, 5.12, 1.686]]}}, "run_times": ["a learned potential's quench at 0.5 K/ps in LAMMPS, 4 melts to a run, 4 runs (400 atoms): 6,231 to 6,327 s each on 4 vCPUs (AMD EPYC).", "a learned potential's quench of 6 small cells in LAMMPS (82 atoms): 485 s on 4 vCPUs (AMD EPYC).", "r²SCAN-D3 relaxation, 6 runs (79 to 82 atoms): 172 to 414 s each on 16 vCPUs (AMD EPYC, Intel Xeon).", "r²SCAN-D3 single point, 6 runs (79 to 82 atoms): 9 to 22 s each on 16 vCPUs (AMD EPYC, Intel Xeon).", "HSE06 single point, 6 runs (79 to 82 atoms): 30 to 63 s each on 16 vCPUs (AMD EPYC)."]}